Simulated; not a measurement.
{"subject": "Diffusion of the O interstitial, at charge -2, along the Σ5 (210)[001] symmetric tilt boundary of MgO (rock salt)", "series": ["Interstitials diffusing along the Σ5 (210)[001] symmetric tilt boundary of MgO (rock salt), in which the moving element or its charge changes", "Diffusion of the O interstitial, at charge -2, along grain boundaries of MgO (rock salt), in which the boundary changes"], "method": "Plane-wave PAW r²SCAN, at a cutoff of 540 eV, with no spin–orbit coupling, zero-point energy, tunnelling or entropy. The periodic cell has 330 sites and one defect, 9.4 Å from its images. Its size is fixed, as are the atoms at its second boundary, 16.1 Å away on one side and 16.9 Å on the other side. The perfect crystal's cell has 128 sites, and meshes that are about as dense. A learned potential proposed the defect's forms and the hops between them, some of several atoms at once, within about 4.5 Å of the boundary. An optimiser of ours then relaxed on r²SCAN's forces the forms that might be lowest, and the forms and saddles of the lowest routes, aiming at 0.03 eV/Å, on 2 k-points and with a Gaussian smearing of 0.01 eV. Those runs had no spin. Hops in which atoms pass from site to site in a ring round the cell were left out. Each relaxed hop was traced from end to end, in steps that move no atom by more than about 0.7 Å, so a short one may have no points but its ends and its top. No frequencies were calculated. Each energy is a single point on 2 k-points, with a search for lower electronic states, extrapolated from a smearing of 0.01 eV. In the hybrids that search is the program's lighter one. The other methods are such single points on r²SCAN's deciding structures, on 2 k-points, scaled to their own volume of MgO: HSE06 (510 eV, lengths × 0.9995), DD-PBE0 (510 eV, lengths × 0.9958) and PBEsol (510 eV, lengths × 1.0027). Lengths, charges and moments are r²SCAN's. DD-PBE0 is a dielectric-dependent hybrid, whose share of exact exchange, 0.333, is one over r²SCAN's electronic permittivity of the host. The cell's charge is fixed, on a uniform background, with no correction for its images. Levels are means over the k-points, counted from the perfect crystal's valence edge. One with little share near the defect is the host's. The cell's charge bends the bands, and so shifts them by tenths of an eV or more. A route is a chain of hops that carries the defect on without end, at least partly along the named direction, and its migration barrier is its highest point over that defect's lowest form. Of the host's atoms only O was sent from site to site, so forms and routes with antisites weren't sought, though any that turned up count. They could raise or lower the barrier. The clean boundary has the crystal's composition, and a strongly bound defect may mean that a real one doesn't. Each migration barrier counts from the lowest state in its own cell, so where the boundary binds the mover it can have a higher one than the crystal and still carry more.", "known_errors": "In random cases with a gap, a second search, twice as hard and on another potential, changed the easiest direction's value by 0.14 eV on average (10% of the mean value), and by over 0.1 eV in 2 of 12, and the other direction's by 0.05 eV on average (3% of the mean value), and by over 0.1 eV in 1 of 10. In tests, mostly of metals' grain boundaries, a new search in a cell of about twice the area changed the easiest direction's value by 0.15 eV on average (8% of the mean value), and by over 0.1 eV in 7 of 12, and the other direction's by 0.13 eV on average (6% of the mean value), and by over 0.1 eV in 3 of 11. One ordered boundary or interface at 0 K isn't a real one, which is more disordered and has many routes.", "lab_check": "This sort missed its lab check, of migration barriers in oxides. The mean error of r²SCAN was 2.69 eV for 6 measured activation energies, none in HfO₂ (75% of their size, with all of ours too low). Differences between movers in one oxide were off by 2.33 eV, or 166% of their measured size. A measured one can include the cost of forming the defect, which a migration barrier doesn't.", "clean_boundary": {"method": "r²SCAN", "crystal": "rock salt", "sigma": 5, "disorientation_deg": 36.87, "energy_J_m2": 1.555, "excess_volume_A": 0.99, "work_of_separation_J_m2": 2.12, "roomiest_hole_radius_A": 2.44, "roomiest_hole_radius_in_the_bulk_A": 1.82, "repeat_in_coincidence_cells": 1, "found_by": "A search of 384 trials on interatomic potentials, ranked by the learned PET-MAD, varied the grains' slide, the boundary's number of atoms and its repeat, at the crystal's composition. r²SCAN relaxed the lowest candidates, and this is the lowest of those that ended soundly, or the simplest that ties with it."}, "gap_of_the_perfect_crystal_eV": {"r²SCAN": 5.69, "HSE06": 6.56, "DD-PBE0": 8.27, "PBEsol": 4.62}, "in_the_perfect_crystal": [{"defect": "the O interstitial", "searched": {"PET-MAD": {"starts": 64, "forms": 2, "paths": 72}, "r²SCAN": {"forms": 1, "paths": 1, "further_tops_looked_at": 5}}, "forms": [{"form": "A", "O_atom_farthest_off_a_site": {"neighbours_A": {"Mg": [1.83, 1.83, 1.83, 1.83], "O": [2.29, 2.29, 2.29, 2.29]}, "next_atom_beyond_those_A": 3.51, "Voronoi_volume_A3": 7.1, "from_the_nearest_O_site_A": 1.82, "Bader_charge_e": -1.67}, "host_atoms_well_off_their_sites": 1, "levels": {"r²SCAN": {"highest_filled": {"eV": 2.7, "share_near_the_defect": 0.91}, "lowest_empty": {"eV": 6.47, "share_near_the_defect": 0.04}}, "HSE06": {"highest_filled": {"eV": 2.6, "share_near_the_defect": 0.91}, "lowest_empty": {"eV": 7.36, "share_near_the_defect": 0.04}}}, "over_the_lowest_form_eV": {"r²SCAN": 0.0}}], "main_hops": [{"hop": 1, "between_forms": ["A", "A"], "atoms_that_move_A": [["O", 2.2], ["O", 1.75], ["O", 1.75]], "O_at_the_top": {"neighbours_A": {"Mg": [1.82, 1.82, 1.82]}, "next_atom_beyond_those_A": 2.18, "Voronoi_volume_A3": 8.3, "Bader_charge_e": -1.68}, "levels": {"r²SCAN": {"highest_filled": {"eV": 3.2, "share_near_the_defect": 0.98}, "lowest_empty": {"eV": 6.49, "share_near_the_defect": 0.22}}, "HSE06": {"highest_filled": {"eV": 3.14, "share_near_the_defect": 0.98}, "lowest_empty": {"eV": 7.38, "share_near_the_defect": 0.22}}}, "top_over_its_two_ends_eV": {"r²SCAN": [0.34, 0.34]}, "top_over_the_lowest_form_eV": {"r²SCAN": 0.34}}], "lowest_route_in_any_direction": {"hops_in_a_repeat": 1, "repeat_A": 5.94, "highest_hop": 1, "migration_barrier_eV": {"r²SCAN": 0.34, "HSE06": 0.33, "DD-PBE0": 0.34, "PBEsol": 0.32}}}], "at_the_boundary": [{"defect": "the O interstitial", "searched": {"PET-MAD": {"starts": 244, "forms": 45, "paths": 428}, "r²SCAN": {"forms": 4, "paths": 6, "further_tops_looked_at": 13}}, "forms": [{"form": "A", "O_atom_farthest_off_a_site": {"height_A": 0.19, "neighbours_A": {"Mg": [1.9, 1.95, 1.96]}, "next_atom_beyond_those_A": 2.58, "Voronoi_volume_A3": 13.4, "from_the_nearest_O_site_A": 2.33, "Bader_charge_e": -1.67}, "host_atoms_well_off_their_sites": 1, "levels": {"r²SCAN": {"highest_filled": {"eV": 2.36, "share_near_the_defect": 0.96}, "lowest_empty": {"eV": 4.33, "share_near_the_defect": 0.0}}, "HSE06": {"highest_filled": {"eV": 2.28, "share_near_the_defect": 0.95}, "lowest_empty": {"eV": 5.32, "share_near_the_defect": 0.0}}}, "over_the_lowest_form_eV": {"r²SCAN": 0.0}}, {"form": "B", "O_atom_farthest_off_a_site": {"height_A": 0.3, "neighbours_A": {"Mg": [1.9, 1.95, 1.96]}, "next_atom_beyond_those_A": 2.59, "Voronoi_volume_A3": 13.4, "from_the_nearest_O_site_A": 2.34, "Bader_charge_e": -1.67}, "host_atoms_well_off_their_sites": 1, "levels": {"r²SCAN": {"highest_filled": {"eV": 2.33, "share_near_the_defect": 0.96}, "lowest_empty": {"eV": 4.35, "share_near_the_defect": 0.0}}, "HSE06": {"highest_filled": {"eV": 2.25, "share_near_the_defect": 0.95}, "lowest_empty": {"eV": 5.33, "share_near_the_defect": 0.0}}}, "over_the_lowest_form_eV": {"r²SCAN": 0.0}}, {"form": "C", "O_atom_farthest_off_a_site": {"height_A": 0.06, "neighbours_A": {"Mg": [2.01, 2.01, 2.23, 2.24]}, "next_atom_beyond_those_A": 2.62, "Voronoi_volume_A3": 12.5, "from_the_nearest_O_site_A": 2.4, "Bader_charge_e": -1.68}, "host_atoms_well_off_their_sites": 1, "levels": {"r²SCAN": {"highest_filled": {"eV": 2.79, "share_near_the_defect": 0.96}, "lowest_empty": {"eV": 4.34, "share_near_the_defect": 0.0}}}, "over_the_lowest_form_eV": {"r²SCAN": 0.13}}, {"form": "D", "O_atom_farthest_off_a_site": {"height_A": 0.05, "neighbours_A": {"Mg": [2.01, 2.01, 2.23, 2.24]}, "next_atom_beyond_those_A": 2.62, "Voronoi_volume_A3": 12.5, "from_the_nearest_O_site_A": 2.4, "Bader_charge_e": -1.68}, "host_atoms_well_off_their_sites": 1, "levels": {"r²SCAN": {"highest_filled": {"eV": 2.8, "share_near_the_defect": 0.96}, "lowest_empty": {"eV": 4.34, "share_near_the_defect": 0.0}}}, "over_the_lowest_form_eV": {"r²SCAN": 0.13}}], "main_hops": [{"hop": 1, "between_forms": ["A", "D"], "atoms_that_move_A": [["O", 1.11]], "O_at_the_top": {"height_A": 0.03, "neighbours_A": {"Mg": [1.98, 2.02, 2.09]}, "next_atom_beyond_those_A": 2.55, "Voronoi_volume_A3": 12.6, "Bader_charge_e": -1.68}, "levels": {"r²SCAN": {"highest_filled": {"eV": 2.78, "share_near_the_defect": 0.96}, "lowest_empty": {"eV": 4.34, "share_near_the_defect": 0.0}}}, "top_over_its_two_ends_eV": {"r²SCAN": [0.14, 0.01]}, "top_over_the_lowest_form_eV": {"r²SCAN": 0.14}}, {"hop": 2, "between_forms": ["B", "D"], "atoms_that_move_A": [["O", 1.12]], "O_at_the_top": {"height_A": 0.14, "neighbours_A": {"Mg": [1.98, 2.02, 2.1]}, "next_atom_beyond_those_A": 2.54, "Voronoi_volume_A3": 12.6, "Bader_charge_e": -1.68}, "levels": {"r²SCAN": {"highest_filled": {"eV": 2.79, "share_near_the_defect": 0.96}, "lowest_empty": {"eV": 4.34, "share_near_the_defect": 0.0}}, "HSE06": {"highest_filled": {"eV": 2.72, "share_near_the_defect": 0.96}, "lowest_empty": {"eV": 5.33, "share_near_the_defect": 0.0}}}, "top_over_its_two_ends_eV": {"r²SCAN": [0.14, 0.01]}, "top_over_the_lowest_form_eV": {"r²SCAN": 0.14}}, {"hop": 3, "between_forms": ["B", "A"], "atoms_that_move_A": [["O", 2.16], ["Mg", 0.84], ["Mg", 0.84]], "O_at_the_top": {"height_A": 0.15, "neighbours_A": {"Mg": [1.97, 2.03, 2.08]}, "next_atom_beyond_those_A": 2.61, "Voronoi_volume_A3": 12.6, "Bader_charge_e": -1.68}, "levels": {"r²SCAN": {"highest_filled": {"eV": 2.79, "share_near_the_defect": 0.98}, "lowest_empty": {"eV": 4.34, "share_near_the_defect": 0.0}}, "HSE06": {"highest_filled": {"eV": 2.72, "share_near_the_defect": 0.98}, "lowest_empty": {"eV": 5.33, "share_near_the_defect": 0.0}}}, "top_over_its_two_ends_eV": {"r²SCAN": [0.14, 0.14]}, "top_over_the_lowest_form_eV": {"r²SCAN": 0.14}}, {"hop": 4, "between_forms": ["B", "B"], "atoms_that_move_A": [["O", 3.04], ["O", 2.66]], "O_at_the_top": {"height_A": 0.44, "neighbours_A": {"Mg": [2.04, 2.09, 2.16, 2.16]}, "next_atom_beyond_those_A": 2.64, "Voronoi_volume_A3": 12.8, "Bader_charge_e": -1.71}, "levels": {"r²SCAN": {"highest_filled": {"eV": 1.91, "share_near_the_defect": 0.96}, "lowest_empty": {"eV": 4.34, "share_near_the_defect": 0.0}}, "HSE06": {"highest_filled": {"eV": 1.9, "share_near_the_defect": 0.98}, "lowest_empty": {"eV": 5.33, "share_near_the_defect": 0.0}}}, "top_over_its_two_ends_eV": {"r²SCAN": [1.78, 1.78]}, "top_over_the_lowest_form_eV": {"r²SCAN": 1.78}}], "lowest_route_along_[001]": {"hops_in_a_repeat": 3, "repeat_A": {"[001]": 4.2, "[1-20]": 0.0}, "highest_hop": 3, "migration_barrier_eV": {"r²SCAN": 0.14, "HSE06": 0.16, "DD-PBE0": 0.16, "PBEsol": 0.1}}, "lowest_route_along_[1-20]": {"hops_in_a_repeat": 1, "repeat_A": {"[001]": 2.1, "[1-20]": 4.7}, "highest_hop": 4, "migration_barrier_eV": {"r²SCAN": 1.78, "HSE06": 1.79, "DD-PBE0": 1.84, "PBEsol": 1.63}}}], "result": {"in the perfect crystal": {"migration_barrier_eV": {"r²SCAN": 0.34, "HSE06": 0.33, "DD-PBE0": 0.34, "PBEsol": 0.32}}, "along [001]": {"migration_barrier_eV": {"r²SCAN": 0.14, "HSE06": 0.16, "DD-PBE0": 0.16, "PBEsol": 0.1}}, "along [1-20]": {"migration_barrier_eV": {"r²SCAN": 1.78, "HSE06": 1.79, "DD-PBE0": 1.84, "PBEsol": 1.63}}, "easiest_direction_less_the_perfect_crystal_eV": {"r²SCAN": -0.2, "HSE06": -0.17, "DD-PBE0": -0.18, "PBEsol": -0.22}, "agreement": "The methods agree on the sign. In r²SCAN, HSE06, DD-PBE0 and PBEsol the migration barrier is lower along the boundary. They span 0.05 eV, or 23% of the largest. A charged cell gives no segregation energy, so this doesn't say whether the boundary carries more or less than the crystal. A barrier can be higher only because the defect is bound.", "log10_rates": {"about": "The common logarithm of (kT/h) exp(−E/kT), per second, with that migration barrier as E. The prefactor is assumed, and entropies and correlation are left out, so it may be off by a few powers of ten. It's for a defect that is already there.", "at_400_C": {"easiest direction": {"r²SCAN": 12.1, "HSE06": 11.9, "DD-PBE0": 11.9, "PBEsol": 12.4, "spread": 0.5}, "perfect crystal": {"r²SCAN": 10.6, "HSE06": 10.7, "DD-PBE0": 10.6, "PBEsol": 10.8, "spread": 0.2}}, "at_1000_C": {"easiest direction": {"r²SCAN": 12.9, "HSE06": 12.8, "DD-PBE0": 12.8, "PBEsol": 13.0, "spread": 0.2}, "perfect crystal": {"r²SCAN": 12.1, "HSE06": 12.1, "DD-PBE0": 12.1, "PBEsol": 12.2, "spread": 0.1}}}}, "structures": {"of": "the O interstitial, at the boundary, relaxed in r²SCAN", "cell_A": [[10.5094, -4.7, 0.0], [0.0, 9.3999, 0.0], [-2.1019, 1.8704, 33.0102]], "boundary_at_z_A": 16.51, "symbols": "Mg Mg Mg Mg Mg Mg Mg Mg Mg Mg Mg Mg Mg Mg Mg O O O O O O O O O O O O O O O Mg Mg Mg Mg Mg Mg Mg Mg Mg Mg Mg Mg Mg Mg Mg Mg Mg Mg Mg Mg Mg Mg Mg Mg Mg Mg Mg Mg Mg Mg Mg Mg Mg Mg Mg Mg Mg Mg Mg Mg Mg Mg Mg Mg Mg Mg Mg Mg Mg Mg Mg Mg Mg Mg Mg Mg Mg Mg Mg Mg Mg Mg Mg Mg Mg Mg Mg Mg Mg Mg Mg Mg Mg Mg Mg Mg Mg Mg Mg Mg Mg Mg Mg Mg Mg Mg Mg Mg Mg Mg Mg Mg Mg Mg Mg Mg Mg Mg Mg Mg Mg Mg Mg Mg Mg Mg Mg Mg Mg Mg Mg Mg Mg Mg Mg Mg Mg Mg Mg Mg Mg Mg Mg Mg Mg Mg Mg Mg Mg Mg Mg Mg Mg Mg Mg Mg Mg Mg Mg Mg Mg Mg Mg Mg Mg Mg Mg Mg Mg Mg O O O O O O O O O O O O O O O O O O O O O O O O O O O O O O O O O O O O O O O O O O O O O O O O O O O O O O O O O O O O O O O O O O O O O O O O O O O O O O O O O O O O O O O O O O O O O O O O O O O O O O O O O O O O O O O O O O O O O O O O O O O O O O O O O O O O O O O O O O O O O O O O O O O O O O O", "lowest_form_A": [[2.1, 2.16, 1.4], [0.0, 2.36, 31.42], [-2.1, 4.03, 32.44], [6.31, 2.16, 1.4], [4.2, 2.36, 31.42], [2.1, 4.03, 32.44], [4.2, 6.86, 1.4], [2.1, 7.06, 31.42], [0.0, 8.73, 32.44], [10.51, 2.16, 1.4], [8.41, 2.36, 31.42], [6.31, 4.03, 32.44], [8.41, 6.86, 1.4], [6.31, 7.06, 31.42], [4.2, 8.73, 32.44], [0.0, 2.19, 1.4], [-2.1, 2.33, 31.45], [0.0, 4.07, 32.44], [4.2, 2.19, 1.4], [2.1, 2.33, 31.45], [4.2, 4.07, 32.44], [2.1, 6.89, 1.4], [0.0, 7.02, 31.45], [2.1, 8.77, 32.44], [8.41, 2.19, 1.4], [6.31, 2.33, 31.45], [8.41, 4.07, 32.44], [6.31, 6.89, 1.4], [4.2, 7.02, 31.45], [6.31, 8.77, 32.44], [0.0, 0.49, 2.43], [0.0, 3.3, 3.16], [2.1, 1.42, 4.22], [2.1, 4.25, 5.15], [0.0, 2.39, 6.07], [2.1, 0.51, 7.02], [2.1, 3.34, 7.96], [0.0, 1.47, 8.89], [0.0, 4.3, 9.82], [2.11, 2.41, 10.79], [-2.09, 5.26, 11.72], [0.0, 3.33, 12.58], [2.05, 1.56, 13.76], [-2.06, 4.36, 14.43], [0.0, 3.24, 15.79], [2.08, 2.48, 17.46], [0.0, 4.18, 18.41], [0.0, 1.28, 19.22], [-2.09, 3.2, 20.29], [0.0, 5.09, 21.19], [0.0, 2.26, 22.12], [-2.1, 4.16, 23.07], [2.1, 1.34, 24.01], [0.0, 3.23, 24.95], [-2.1, 5.12, 25.89], [2.1, 2.3, 26.82], [0.0, 4.2, 27.77], [-2.1, 6.07, 28.7], [-2.1, 3.26, 29.62], [0.0, 5.16, 30.68], [4.2, 0.49, 2.43], [4.2, 3.3, 3.16], [6.31, 1.42, 4.22], [6.3, 4.25, 5.15], [4.2, 2.39, 6.08], [6.3, 0.51, 7.02], [6.3, 3.34, 7.97], [4.21, 1.47, 8.9], [4.2, 4.3, 9.85], [6.31, 2.42, 10.8], [2.09, 5.26, 11.72], [4.2, 3.39, 12.66], [6.31, 1.52, 13.72], [2.06, 4.36, 14.44], [4.18, 2.67, 15.47], [6.31, 2.48, 17.43], [4.2, 4.12, 18.51], [4.2, 1.32, 19.2], [2.09, 3.2, 20.29], [4.2, 5.09, 21.19], [4.21, 2.26, 22.13], [2.1, 4.16, 23.07], [6.31, 1.34, 24.01], [4.2, 3.23, 24.95], [2.1, 5.12, 25.89], [6.31, 2.3, 26.82], [4.2, 4.2, 27.77], [2.1, 6.07, 28.7], [2.1, 3.26, 29.62], [4.2, 5.16, 30.68], [2.1, 5.19, 2.43], [2.1, 8.01, 3.16], [4.2, 6.12, 4.22], [4.2, 8.95, 5.15], [2.1, 7.09, 6.08], [4.2, 5.21, 7.02], [4.2, 8.04, 7.97], [2.1, 6.17, 8.9], [2.11, 9.0, 9.84], [4.2, 7.12, 10.8], [0.0, 9.95, 11.7], [2.1, 8.11, 12.65], [4.2, 6.22, 13.72], [-0.0, 9.12, 14.45], [2.06, 7.36, 15.48], [4.2, 7.18, 17.43], [2.05, 8.8, 18.48], [2.09, 6.0, 19.19], [0.0, 7.87, 20.26], [2.1, 9.78, 21.18], [2.1, 6.96, 22.12], [0.0, 8.85, 23.06], [4.2, 6.04, 24.01], [2.1, 7.93, 24.95], [0.0, 9.82, 25.88], [4.2, 7.0, 26.82], [2.1, 8.9, 27.77], [0.0, 10.77, 28.7], [0.0, 7.96, 29.62], [2.1, 9.86, 30.68], [8.41, 0.49, 2.43], [8.41, 3.3, 3.16], [10.51, 1.42, 4.22], [10.51, 4.25, 5.15], [8.41, 2.39, 6.08], [10.51, 0.51, 7.02], [10.51, 3.34, 7.96], [8.41, 1.47, 8.9], [8.4, 4.3, 9.84], [10.51, 2.42, 10.78], [6.31, 5.27, 11.73], [8.41, 3.41, 12.65], [10.51, 1.55, 13.72], [6.31, 4.33, 14.44], [8.44, 2.66, 15.48], [10.51, 2.12, 17.31], [8.46, 4.1, 18.48], [8.42, 1.3, 19.19], [6.31, 3.2, 20.27], [8.41, 5.08, 21.18], [8.41, 2.26, 22.12], [6.31, 4.16, 23.07], [10.51, 1.34, 24.01], [8.41, 3.23, 24.95], [6.31, 5.12, 25.88], [10.51, 2.3, 26.82], [8.41, 4.2, 27.77], [6.31, 6.07, 28.7], [6.31, 3.26, 29.62], [8.41, 5.16, 30.68], [6.31, 5.19, 2.43], [6.3, 8.0, 3.16], [8.41, 6.12, 4.22], [8.41, 8.95, 5.15], [6.3, 7.09, 6.08], [8.4, 5.21, 7.02], [8.4, 8.04, 7.96], [6.3, 6.17, 8.9], [6.3, 9.0, 9.85], [8.4, 7.11, 10.79], [4.2, 9.97, 11.73], [6.31, 8.09, 12.66], [8.46, 6.26, 13.76], [4.2, 9.03, 14.44], [6.33, 7.37, 15.47], [8.43, 7.18, 17.46], [6.31, 8.82, 18.51], [6.31, 6.02, 19.2], [4.2, 7.9, 20.27], [6.31, 9.79, 21.19], [6.3, 6.96, 22.13], [4.2, 8.86, 23.07], [8.41, 6.04, 24.01], [6.3, 7.93, 24.95], [4.2, 9.82, 25.88], [8.41, 7.0, 26.82], [6.31, 8.9, 27.77], [4.2, 10.77, 28.7], [4.2, 7.96, 29.62], [6.31, 9.86, 30.68], [2.1, 0.45, 2.38], [2.1, 3.3, 3.16], [0.0, 1.44, 4.22], [0.0, 4.25, 5.12], [2.1, 2.39, 6.05], [0.0, 0.51, 7.0], [0.0, 3.34, 7.93], [2.11, 1.47, 8.86], [-2.11, 4.29, 9.8], [0.0, 2.42, 10.72], [0.0, 5.26, 11.61], [2.13, 3.38, 12.59], [0.0, 1.48, 13.52], [-0.0, 4.35, 14.19], [2.09, 2.68, 15.48], [0.0, 2.31, 17.53], [-2.17, 4.12, 18.54], [2.12, 1.3, 19.27], [0.0, 3.19, 20.32], [-2.12, 5.09, 21.25], [2.11, 2.26, 22.16], [0.0, 4.15, 23.11], [0.0, 1.34, 24.04], [-2.1, 3.23, 24.98], [0.0, 5.12, 25.91], [0.0, 2.3, 26.84], [-2.1, 4.2, 27.79], [0.0, 6.07, 28.72], [0.0, 3.28, 29.62], [-2.1, 5.16, 30.68], [6.31, 0.45, 2.38], [6.31, 3.3, 3.16], [4.2, 1.44, 4.22], [4.2, 4.25, 5.12], [6.3, 2.39, 6.05], [4.2, 0.51, 7.0], [4.2, 3.34, 7.94], [6.3, 1.47, 8.87], [2.11, 4.29, 9.8], [4.21, 2.42, 10.76], [4.21, 5.26, 11.7], [6.3, 3.38, 12.62], [4.2, 1.53, 13.68], [4.21, 4.37, 14.47], [6.3, 2.62, 15.45], [4.21, 2.42, 17.44], [2.18, 4.12, 18.54], [6.3, 1.33, 19.26], [4.22, 3.19, 20.32], [2.12, 5.09, 21.25], [6.31, 2.26, 22.16], [4.21, 4.15, 23.11], [4.2, 1.34, 24.04], [2.1, 3.23, 24.98], [4.2, 5.12, 25.91], [4.2, 2.3, 26.84], [2.1, 4.2, 27.79], [4.2, 6.07, 28.72], [4.2, 3.28, 29.62], [2.1, 5.16, 30.68], [4.2, 5.15, 2.38], [4.2, 8.0, 3.16], [2.1, 6.14, 4.22], [2.1, 8.95, 5.12], [4.2, 7.09, 6.05], [2.1, 5.21, 7.0], [2.1, 8.04, 7.93], [4.2, 6.17, 8.87], [0.0, 8.99, 9.8], [2.11, 7.12, 10.75], [2.12, 9.95, 11.66], [4.21, 8.09, 12.62], [2.11, 6.24, 13.66], [2.12, 9.08, 14.47], [4.21, 7.32, 15.45], [2.15, 7.13, 17.44], [0.0, 8.79, 18.47], [4.21, 6.03, 19.26], [2.11, 7.89, 20.31], [0.0, 9.79, 21.23], [4.2, 6.96, 22.16], [2.1, 8.86, 23.1], [2.1, 6.04, 24.05], [0.0, 7.93, 24.98], [2.1, 9.82, 25.91], [2.1, 7.0, 26.85], [0.0, 8.9, 27.79], [2.1, 10.77, 28.72], [2.1, 7.98, 29.62], [0.0, 9.86, 30.68], [10.51, 0.45, 2.38], [10.51, 3.3, 3.16], [8.41, 1.44, 4.22], [8.41, 4.25, 5.12], [10.51, 2.39, 6.05], [8.4, 0.51, 7.0], [8.4, 3.34, 7.93], [10.51, 1.47, 8.85], [6.3, 4.3, 9.81], [8.4, 2.42, 10.75], [8.39, 5.25, 11.66], [10.51, 3.38, 12.6], [8.4, 1.54, 13.65], [8.38, 4.38, 14.47], [10.51, 2.74, 15.4], [8.36, 2.43, 17.44], [6.29, 4.16, 18.46], [10.51, 1.32, 19.38], [8.4, 3.19, 20.31], [6.3, 5.09, 21.23], [10.51, 2.27, 22.18], [8.41, 4.16, 23.1], [8.41, 1.34, 24.05], [6.31, 3.23, 24.98], [8.41, 5.12, 25.91], [8.41, 2.31, 26.85], [6.31, 4.2, 27.79], [8.41, 6.07, 28.72], [8.41, 3.28, 29.62], [6.31, 5.16, 30.68], [8.41, 5.15, 2.38], [8.41, 8.0, 3.16], [6.3, 6.14, 4.22], [6.3, 8.95, 5.12], [8.41, 7.09, 6.05], [6.3, 5.21, 7.0], [6.3, 8.04, 7.94], [8.4, 6.17, 8.86], [4.21, 8.99, 9.81], [6.3, 7.12, 10.76], [6.3, 9.96, 11.7], [8.38, 8.08, 12.59], [6.31, 6.23, 13.68], [6.3, 9.07, 14.47], [8.42, 7.38, 15.48], [6.3, 7.12, 17.44], [4.22, 8.86, 18.46], [8.4, 6.0, 19.27], [6.29, 7.89, 20.32], [4.21, 9.79, 21.23], [8.4, 6.96, 22.16], [6.3, 8.85, 23.11], [6.3, 6.04, 24.04], [4.2, 7.93, 24.98], [6.31, 9.82, 25.91], [6.31, 7.0, 26.84], [4.2, 8.9, 27.79], [6.31, 10.77, 28.72], [6.31, 7.98, 29.62], [4.2, 9.86, 30.68], [0.0, 4.98, 16.69]], "top_of_the_easiest_route_A": [[2.1, 2.16, 1.4], [0.0, 2.36, 31.42], [-2.1, 4.03, 32.44], [6.31, 2.16, 1.4], [4.2, 2.36, 31.42], [2.1, 4.03, 32.44], [4.2, 6.86, 1.4], [2.1, 7.06, 31.42], [0.0, 8.73, 32.44], [10.51, 2.16, 1.4], [8.41, 2.36, 31.42], [6.31, 4.03, 32.44], [8.41, 6.86, 1.4], [6.31, 7.06, 31.42], [4.2, 8.73, 32.44], [0.0, 2.19, 1.4], [-2.1, 2.33, 31.45], [0.0, 4.07, 32.44], [4.2, 2.19, 1.4], [2.1, 2.33, 31.45], [4.2, 4.07, 32.44], [2.1, 6.89, 1.4], [0.0, 7.02, 31.45], [2.1, 8.77, 32.44], [8.41, 2.19, 1.4], [6.31, 2.33, 31.45], [8.41, 4.07, 32.44], [6.31, 6.89, 1.4], [4.2, 7.02, 31.45], [6.31, 8.77, 32.44], [0.01, 0.48, 2.42], [0.01, 3.29, 3.17], [2.11, 1.39, 4.22], [2.12, 4.2, 5.15], [0.02, 2.33, 6.08], [2.12, 0.44, 7.02], [2.12, 3.26, 7.97], [0.02, 1.37, 8.91], [0.02, 4.19, 9.85], [2.13, 2.3, 10.79], [-2.07, 5.14, 11.73], [0.04, 3.23, 12.67], [2.14, 1.36, 13.76], [-2.02, 4.15, 14.45], [0.1, 2.24, 15.59], [2.03, 2.58, 17.39], [-0.02, 4.34, 18.48], [-0.05, 1.48, 19.16], [-2.13, 3.35, 20.25], [-0.02, 5.22, 21.18], [-0.02, 2.38, 22.1], [-2.13, 4.26, 23.05], [2.08, 1.43, 23.98], [-0.02, 3.31, 24.93], [-2.12, 5.19, 25.87], [2.09, 2.36, 26.81], [-0.01, 4.25, 27.76], [-2.11, 6.11, 28.69], [-2.11, 3.28, 29.62], [-0.0, 5.17, 30.68], [4.21, 0.48, 2.42], [4.21, 3.29, 3.17], [6.32, 1.39, 4.22], [6.32, 4.2, 5.15], [4.22, 2.33, 6.08], [6.33, 0.44, 7.02], [6.33, 3.26, 7.97], [4.23, 1.38, 8.9], [4.23, 4.2, 9.84], [6.34, 2.31, 10.8], [2.13, 5.14, 11.72], [4.23, 3.26, 12.64], [6.34, 1.37, 13.72], [2.09, 4.21, 14.41], [4.22, 2.56, 15.46], [6.29, 2.6, 17.44], [4.16, 4.28, 18.45], [4.15, 1.45, 19.16], [2.07, 3.35, 20.23], [4.17, 5.23, 21.16], [4.16, 2.38, 22.09], [2.08, 4.26, 23.05], [6.28, 1.44, 23.99], [4.18, 3.31, 24.93], [2.08, 5.19, 25.87], [6.29, 2.36, 26.81], [4.19, 4.25, 27.76], [2.09, 6.11, 28.69], [2.1, 3.28, 29.62], [4.2, 5.17, 30.67], [2.11, 5.18, 2.42], [2.11, 7.99, 3.17], [4.22, 6.09, 4.22], [4.22, 8.91, 5.15], [2.12, 7.03, 6.08], [4.22, 5.14, 7.02], [4.23, 7.96, 7.96], [2.12, 6.08, 8.9], [2.13, 8.9, 9.84], [4.24, 7.0, 10.78], [0.04, 9.82, 11.77], [2.12, 7.95, 12.61], [4.23, 6.08, 13.69], [0.14, 8.99, 14.72], [2.11, 7.25, 15.45], [4.17, 7.32, 17.43], [1.84, 9.18, 17.97], [2.07, 6.22, 19.17], [-0.0, 8.03, 20.29], [2.06, 9.9, 21.09], [2.08, 7.08, 22.11], [-0.02, 8.97, 23.06], [4.18, 6.14, 23.99], [2.08, 8.01, 24.93], [-0.02, 9.89, 25.87], [4.19, 7.06, 26.81], [2.09, 8.95, 27.76], [-0.01, 10.81, 28.69], [-0.01, 7.99, 29.62], [2.1, 9.87, 30.68], [8.41, 0.48, 2.42], [8.41, 3.29, 3.17], [10.52, 1.39, 4.22], [10.52, 4.2, 5.15], [8.42, 2.33, 6.08], [10.53, 0.44, 7.02], [10.53, 3.26, 7.97], [8.43, 1.38, 8.91], [8.44, 4.2, 9.86], [10.53, 2.31, 10.8], [6.34, 5.14, 11.72], [8.48, 3.27, 12.67], [10.53, 1.37, 13.72], [6.34, 4.19, 14.42], [8.43, 2.52, 15.46], [10.48, 2.71, 17.4], [8.38, 4.28, 18.49], [8.38, 1.48, 19.2], [6.27, 3.34, 20.25], [8.39, 5.22, 21.18], [8.37, 2.38, 22.11], [6.28, 4.27, 23.05], [10.49, 1.44, 24.0], [8.38, 3.31, 24.93], [6.29, 5.19, 25.87], [10.5, 2.36, 26.81], [8.4, 4.25, 27.76], [6.3, 6.11, 28.69], [6.3, 3.28, 29.62], [8.4, 5.17, 30.67], [6.31, 5.18, 2.42], [6.31, 7.99, 3.17], [8.42, 6.09, 4.22], [8.42, 8.9, 5.15], [6.32, 7.03, 6.08], [8.43, 5.14, 7.03], [8.43, 7.96, 7.97], [6.34, 6.08, 8.9], [6.34, 8.9, 9.85], [8.45, 7.0, 10.8], [4.23, 9.84, 11.72], [6.35, 7.95, 12.64], [8.46, 6.06, 13.72], [4.24, 8.87, 14.4], [6.33, 7.21, 15.47], [8.41, 7.34, 17.43], [6.28, 8.98, 18.45], [6.28, 6.17, 19.18], [4.12, 8.07, 20.2], [6.27, 9.92, 21.16], [6.27, 7.09, 22.09], [4.17, 8.96, 23.03], [8.38, 6.14, 23.99], [6.28, 8.01, 24.93], [4.18, 9.89, 25.87], [8.39, 7.06, 26.81], [6.29, 8.95, 27.76], [4.19, 10.81, 28.69], [4.2, 7.98, 29.62], [6.3, 9.87, 30.67], [2.11, 0.44, 2.37], [2.11, 3.28, 3.16], [0.01, 1.4, 4.22], [0.01, 4.2, 5.12], [2.12, 2.33, 6.05], [0.02, 0.44, 7.0], [0.02, 3.26, 7.94], [2.13, 1.38, 8.86], [-2.08, 4.2, 9.81], [0.03, 2.31, 10.76], [0.03, 5.13, 11.69], [2.14, 3.26, 12.6], [0.83, 0.46, 16.35], [0.02, 4.17, 14.46], [2.2, 2.6, 15.42], [-0.07, 2.72, 17.5], [-2.16, 4.34, 18.45], [2.05, 1.48, 19.2], [-0.04, 3.35, 20.3], [-2.13, 5.22, 21.22], [2.08, 2.38, 22.12], [-0.03, 4.26, 23.09], [-0.02, 1.44, 24.03], [-2.12, 3.31, 24.96], [-0.02, 5.19, 25.9], [-0.02, 2.36, 26.84], [-2.12, 4.24, 27.78], [-0.01, 6.11, 28.71], [-0.01, 3.3, 29.62], [-2.1, 5.17, 30.68], [6.31, 0.44, 2.37], [6.31, 3.28, 3.16], [4.22, 1.4, 4.22], [4.22, 4.2, 5.12], [6.32, 2.33, 6.05], [4.22, 0.44, 7.0], [4.23, 3.26, 7.94], [6.33, 1.38, 8.87], [2.13, 4.2, 9.81], [4.24, 2.31, 10.76], [4.24, 5.14, 11.68], [6.34, 3.25, 12.61], [4.25, 1.38, 13.66], [4.27, 4.24, 14.43], [6.32, 2.48, 15.46], [4.2, 2.57, 17.44], [2.09, 4.32, 18.44], [6.28, 1.48, 19.24], [4.17, 3.34, 20.28], [2.08, 5.21, 21.22], [6.27, 2.38, 22.14], [4.18, 4.26, 23.08], [4.18, 1.44, 24.02], [2.08, 3.31, 24.96], [4.19, 5.19, 25.9], [4.19, 2.36, 26.83], [2.09, 4.24, 27.78], [4.19, 6.11, 28.71], [4.2, 3.3, 29.62], [2.1, 5.17, 30.68], [4.21, 5.14, 2.37], [4.21, 7.98, 3.16], [2.11, 6.1, 4.22], [2.12, 8.9, 5.12], [4.22, 7.03, 6.05], [2.12, 5.14, 7.0], [2.12, 7.96, 7.93], [4.23, 6.08, 8.87], [0.03, 8.89, 9.81], [2.13, 7.0, 10.75], [2.14, 9.84, 11.66], [4.27, 7.93, 12.58], [2.13, 6.07, 13.64], [2.24, 8.85, 14.32], [4.23, 7.17, 15.46], [2.08, 7.26, 17.43], [-0.13, 8.96, 18.61], [4.18, 6.17, 19.22], [2.08, 8.0, 20.32], [-0.03, 9.93, 21.24], [4.18, 7.08, 22.14], [2.08, 8.96, 23.09], [2.08, 6.14, 24.03], [-0.02, 8.01, 24.97], [2.08, 9.89, 25.9], [2.09, 7.06, 26.84], [-0.01, 8.94, 27.78], [2.09, 10.81, 28.71], [2.1, 8.0, 29.62], [-0.0, 9.87, 30.68], [10.52, 0.44, 2.37], [10.52, 3.28, 3.16], [8.42, 1.4, 4.22], [8.42, 4.2, 5.12], [10.53, 2.33, 6.05], [8.43, 0.44, 7.0], [8.43, 3.26, 7.94], [10.53, 1.38, 8.87], [6.34, 4.2, 9.81], [8.44, 2.31, 10.76], [8.44, 5.14, 11.69], [10.54, 3.23, 12.61], [8.43, 1.36, 13.67], [8.41, 4.21, 14.47], [10.51, 2.4, 15.45], [8.39, 2.57, 17.44], [6.28, 4.31, 18.44], [10.48, 1.47, 19.26], [8.34, 3.32, 20.31], [6.27, 5.22, 21.2], [10.48, 2.38, 22.16], [8.38, 4.26, 23.09], [8.38, 1.44, 24.03], [6.28, 3.31, 24.96], [8.39, 5.19, 25.9], [8.39, 2.36, 26.84], [6.29, 4.24, 27.78], [8.4, 6.11, 28.71], [8.4, 3.3, 29.62], [6.3, 5.17, 30.68], [8.41, 5.14, 2.37], [8.41, 7.98, 3.16], [6.32, 6.1, 4.22], [6.32, 8.9, 5.12], [8.42, 7.03, 6.05], [6.33, 5.14, 7.0], [6.33, 7.96, 7.94], [8.43, 6.08, 8.87], [4.24, 8.9, 9.8], [6.34, 7.01, 10.75], [6.34, 9.84, 11.69], [8.44, 7.94, 12.61], [6.34, 6.08, 13.65], [6.34, 8.91, 14.46], [8.41, 7.14, 15.47], [6.3, 7.26, 17.44], [4.21, 9.03, 18.37], [8.37, 6.18, 19.25], [6.26, 8.04, 20.28], [4.17, 9.92, 21.18], [8.37, 7.09, 22.14], [6.28, 8.96, 23.08], [6.28, 6.14, 24.02], [4.18, 8.01, 24.96], [6.28, 9.89, 25.9], [6.29, 7.06, 26.84], [4.19, 8.94, 27.78], [6.3, 10.81, 28.71], [6.3, 8.0, 29.62], [4.2, 9.87, 30.68], [0.04, 1.37, 13.61]]}, "run_times": ["search for forms and paths on the learned potential PET-MAD (331 atoms): 17,696 s on 16 vCPUs (AMD EPYC).", "r²SCAN relaxations of forms, paths and saddles in the DFT code, 63 runs (331 atoms): 136 to 5,439 s each on 16 vCPUs (AMD EPYC, AMD EPYC 9755, Intel Xeon, Intel Xeon 6975P-C).", "search for forms and paths on the learned potential PET-MAD, 11 runs (129 to 331 atoms): 2 to 10,946 s each on 8 vCPUs (AMD EPYC).", "r²SCAN single point, with a search for lower electronic states, in the DFT code, 8 runs (331 atoms): 19 to 27 s each on one H100.", "HSE06 stresses of the perfect crystal, for its lattice, in the DFT code (2 atoms): 10 s on 16 vCPUs (Intel Xeon).", "HSE06 single point, with a search for lower electronic states, in the DFT code, 5 runs (331 atoms): 65 to 73 s each on one H100.", "r²SCAN electronic permittivity of the perfect crystal (2 atoms): 8 s on 16 vCPUs (Intel Xeon).", "DD-PBE0 stresses of the perfect crystal, for its lattice, in the DFT code (2 atoms): 11 s on 16 vCPUs (AMD EPYC).", "DD-PBE0 single point, with a search for lower electronic states, in the DFT code, 5 runs (331 atoms): 78 to 84 s each on one H100.", "PBEsol stresses of the perfect crystal, for its lattice, in the DFT code (2 atoms): 7 s on 16 vCPUs (Intel Xeon).", "PBEsol single point, with a search for lower electronic states, in the DFT code, 5 runs (331 atoms): 14 to 26 s each on one H100.", "r²SCAN single point, with a search for lower electronic states, in the DFT code (330 atoms): 19 s on one H200.", "HSE06 single point, with a search for lower electronic states, in the DFT code, 4 runs (128 to 330 atoms): 18 to 59 s each on one H200.", "DD-PBE0 single point, with a search for lower electronic states, in the DFT code, 4 runs (128 to 330 atoms): 20 to 76 s each on one H200.", "PBEsol single point, with a search for lower electronic states, in the DFT code (330 atoms): 14 s on one H200.", "r²SCAN band edges of the perfect crystal (2 atoms): 8 s on 16 vCPUs (Intel Xeon).", "HSE06 band edges of the perfect crystal (2 atoms): 7 s on 16 vCPUs (Intel Xeon).", "DD-PBE0 band edges of the perfect crystal (2 atoms): 8 s on 16 vCPUs (AMD EPYC).", "PBEsol band edges of the perfect crystal (2 atoms): 5 s on 16 vCPUs (Intel Xeon).", "r²SCAN relaxations of forms, paths and saddles in the DFT code, 9 runs (129 atoms): 114 to 2,712 s each on 8 vCPUs (AMD EPYC).", "r²SCAN single point, with a search for lower electronic states, in the DFT code, 3 runs (128 to 129 atoms): 201 to 267 s each on 8 vCPUs (AMD EPYC).", "PBEsol single point, with a search for lower electronic states, in the DFT code, 3 runs (128 to 129 atoms): 93 to 144 s each on 8 vCPUs (AMD EPYC, Intel Xeon)."]}